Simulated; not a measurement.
{"formula": "FrRbCu2Te2", "space_group": "Cm", "property": "orbital make-up of the electronic states", "method": {"name": "r²SCAN+rVV10, with Löwdin's projections of the states", "program": "our DFT code", "known_error": "In our tests on 61 crystals, our DFT code and VASP agreed within 0.05 eV on a centre and 1 point on a share nine times in ten, but another choice of orbitals often changes a share by 10 to 60% of itself, and typically moves a centre by 0.1 eV, or by 0.3 for an early metal's d and 0.7 for a metal's p."}, "notes": ["Our DFT code projects the states on free atoms' orbitals, made orthogonal by Löwdin's method, and our own script averages over energy, so counts and shares are approximate.", "A shell's centre is the mean energy of the middle 80% of its filled states, over all its element's atoms, and its marks are the means around their 10% and 90% points. Its count includes its share of the bonds, so a formally empty shell has one too.", "Energies are from the valence-band top, and states are counted down to −12 eV, or −17 for Rb 4p, Te 5s and Te 5p. A shell may have gaps between its marks, so its centre is a mean and needn't be a level. Weight in a distant band can pull a mark far out, and the centre too.", "The shares of the highest filled and the lowest empty state are means over any states that are degenerate with them. Those within 0.3 eV can differ, since a flatter band nearby can outweigh that state.", "These states are calculated without spin–orbit coupling, which would split Rb 4p and Te 5p.", "The remaining notes are on the crystal's structure and ground state.", "Nearly all the compounds of Fr from which the hull is built are copies of like elements' compounds, so a missing competing phase is likelier than usual.", "r²SCAN+rVV10 puts Cu's and Ag's filled d levels too high, so such a compound's gap is typically 0.6 to 1.1 eV too narrow, and can close."], "caution": "Some of these results are doubtful; see the notes after them.", "structure": {"cell": {"a": 14.291, "b": 4.354, "c": 6.668, "beta": 102.93}, "sites": [["Fr", "2a", 0, 0, 0], ["Rb", "2a", 0.1946, 0, 0.5993], ["Cu", "2a", 0.3133, 0, 0.2176], ["Cu", "2a", 0.8784, 0, 0.379], ["Te", "2a", 0.4671, 0, 0.5148], ["Te", "2a", 0.7273, 0, 0.0753]], "relaxed_in": "r²SCAN+rVV10", "starting_structure": "a guess, made by putting other elements into another crystal's structure, with its cell estimated from like compounds, by learned potentials and a fit to DFT's volumes"}, "values": {"filled_shells": {"Rb 4p": {"electrons_per_atom": 6.0, "centre_eV": -12.87, "lower_mark_eV": -13.0, "upper_mark_eV": -12.7}, "Cu 3d": {"electrons_per_atom": 9.8, "centre_eV": -2.92, "lower_mark_eV": -4.0, "upper_mark_eV": -1.9}, "Te 5s": {"electrons_per_atom": 1.8, "centre_eV": -11.78, "lower_mark_eV": -12.3, "upper_mark_eV": -9.0}, "Te 5p": {"electrons_per_atom": 5.0, "centre_eV": -3.14, "lower_mark_eV": -5.2, "upper_mark_eV": -1.3}}, "shares_within_0.3_eV_of_the_valence_band_top_percent": {"Te 5p": 59, "Cu 3d": 37, "the rest": 4}, "shares_within_0.3_eV_of_the_conduction_band_bottom_percent": {"Te 5s": 14, "Te 5p": 7, "Cu 3d": 3, "the rest": 76}, "shares_of_the_highest_filled_state_percent": {"Te 5p": 63, "Cu 3d": 36, "the rest": 1}, "shares_of_the_lowest_empty_state_percent": {"Te 5s": 22, "Te 5p": 4, "Cu 3d": 3, "the rest": 72}}, "ground_state": {"method": "r²SCAN+rVV10", "program": "our DFT code", "energy_above_hull_meV_per_atom": 11, "magnetic_order": "none"}, "notes_on_the_results": {"notes": ["The highest energy at which Rb 4p holds most of the states is −12.71 eV, and the next band begins 0.40 eV above that.", "The rest of the states lies in shells that aren't named, such as most elements' outer s, or in no orbital, as between the atoms. At the conduction-band bottom it is so large that the named shells are a poor description. Most metals' empty p shells aren't projected on, so their neighbours' counts and shares take in part of that weight."]}, "run_times": {"this_property": ["Our DFT code, r²SCAN+rVV10 single point with density of states (6 atoms, 245 k-points, 1,521-point k-mesh for the density of states): 1.8 min on 16 vCPUs (Intel Xeon)."]}}